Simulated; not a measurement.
{"material": "I4/m Nb₅Se₄(100) on I-42d CuInS₂(101)", "family": "metals on semiconductors and insulators", "design": {"substrate": "CuInS2", "film": "Nb5Se4", "fit": 1}, "method": "One abrupt interface between two stoichiometric slabs in vacuum, at 0 K, with the film strained to the substrate. Indices are on the axes of each space group's standard setting. Each crystal was relaxed beforehand in r²SCAN+rVV10 in VASP. The learned potential PET-MAD ranked its faces and endings, and with D3 chose the arrangement, and but for magnetic metals and some other magnets set the film's thinning and inner displacements and each slab's far face, which DFT holds as they are. r²SCAN+rVV10 in our DFT code (PAW, 480 eV, dipole correction) relaxed up to 6 Å on each side of the interface, and the same atoms of each slab alone, for up to three pairs of endings. The values are those of the pair with the highest work of separation less the cost of its two cuts, which is the potential's less what the bare slabs gain in DFT. Band edges are those of the unstrained bulk crystals in HSE06, plus any spin–orbit shift from r²SCAN in VASP, lined up by the atoms' potentials in each slab's middle, and followed to the interface along any field there.", "check_against_measurements": {"summary": "The barriers were compared with published measurements on 249 pairs, whatever face was measured and with a pair's two barriers related by its measured gap, and were 0.45 eV off for electrons and 0.53 for holes (root mean square), with the largest misses on wide gaps. Their differences between two substrates under one metal beat predicting none, though for electrons only narrowly without the gaps of over 5 eV, but those between two metals on one substrate didn't: they were 0.44 eV off against 0.38, though 70% of those measured at 0.2 eV or more had the right sign. The works were compared with those of 62 pairs, mostly from liquid drops on ceramics or glass and then raised by 28% (the median by which the solid metals' calculated surface energies exceed their liquids' measured surface tensions), and were 0.76 J/m² too high on average, most of all on nitrides, SiC and diamond, and their differences were worse than predicting none (1.04 against 0.54 J/m²). The dipole is unchecked. Where two metals' barriers were calculated to differ by 0.65 eV or more, the measured difference was typically a third of that, so a ranking of metals is the calculation's, and may not hold in real contacts. The 25 electron barriers that were calculated at 0.6 eV or less, with 1.5 eV or more for holes, were 0.5 eV too low on average. About a fifth of the library was added after this comparison: most of its magnets, ordered alloys and semimetals, every crystal of over 24 atoms, and those with Pr, Nd or a noble gas. Eleven electron barriers with those metals, seven of them Cr's, were then 0.77 eV off, or 0.43 without Cr on BN, which was 2.2 eV too low. Three more were stopped unfinished.", "properties": {"electron barrier": {"bar": "missed, with an error in a change of substrate of 0.63 eV, against a bar of 0.40 and 1.31 for predicting no change", "least_change_taken_as_resolved": "0.65 eV"}, "hole barrier": {"bar": "missed, with an error in a change of substrate of 0.80 eV, against a bar of 0.40 and 1.71 for predicting no change", "least_change_taken_as_resolved": "0.8 eV"}}, "failed": {"a barrier's change between two metals on one substrate": "an error of 0.44 eV, against a bar of 0.40 and 0.38 for predicting no change", "work of separation": "an error in a change of 1.04 J/m², against a bar of 0.45 and 0.54 for predicting no change"}}, "known_limit": "Against measurements of liquid metals on crystals with a gap, this method's works of separation did worse than predicting no change. They are those of ideal, clean faces, and can be many times the measured ones, above all on diamond, SiC and nitrides. Our DFT code often warns that a k-mesh, which is shifted off Γ, lacks the crystal's symmetry. For 107 bulk crystals with that warning, the HSE06 gaps were within 0.1 eV of VASP's. Its effect on the slabs is untested.", "warnings": ["Nothing tests how far the two crystals would react in time, or whether this interface could be grown. Other faces, endings or oxygen contents can give very different values."], "caution": "Some of these results are doubtful; see the notes after them.", "substrate": {"formula": "CuInS2", "space_group": "I-42d", "lattice_lengths_A": [5.497, 5.497, 11.102], "face": "(101)", "cells_in_the_ending": 1, "outer_planes_before_relaxing": "S, In at 0.8 Å, S at 1.4 Å, In at 2.0 Å", "on_the_relaxed_bare_face": "each element's outermost atom lies at a depth of 0.0 Å for S, 1.3 Å for In and 3.1 Å for Cu", "hse06_gap_eV": 1.19, "r2scan_rvv10_gap_without_spin_orbit_coupling_eV": 0.36, "spin_orbit_coupling_included": true, "bare_ionisation_energy_eV": 5.98, "bare_electron_affinity_eV": 4.79}, "film": {"formula": "Nb5Se4", "space_group": "I4/m", "lattice_lengths_A": [9.904, 9.904, 3.444], "face": "(100)", "cells_in_the_ending": 1, "outer_planes_before_relaxing": "Se, Nb at 0.9 Å, Nb at 1.5 Å, Se at 2.2 Å", "on_the_relaxed_bare_face": "each element's outermost atom lies at a depth of 0.0 Å for Se and 1.4 Å for Nb", "note": "The lattice lengths are the unstrained crystal's, and the bare levels the strained film's.", "bare_work_function_eV": 4.07}, "fit": "3 cells of Nb₅Se₄(100) on 3 of CuInS₂(101), with [001] along [1-3-1], in 102.2 Å² and 201 atoms; the film is strained by +2.8% and −2.9% in the plane and +0.0% along its normal", "values": {"electron_barrier_eV": 0.54, "hole_barrier_eV": 0.65, "work_of_separation_J_per_m2": 0.69, "shortest_distance_across_A": 2.49, "interface_dipole_eV": -1.27}, "standard_errors": {"electron_barrier_eV": 0.2, "hole_barrier_eV": 0.2, "interface_dipole_eV": 0.2}, "definitions": {"electron_barrier_eV": "The substrate's conduction edge less the Fermi level.", "hole_barrier_eV": "The Fermi level less the substrate's valence edge.", "work_of_separation_J_per_m2": "The energy to part the interface into two relaxed slabs, with the film still strained.", "shortest_distance_across_A": "The shortest distance between an atom of the substrate and one of the film.", "interface_dipole_eV": "How far joining raises the film's levels against the substrate's, from where a common vacuum level puts them.", "standard_errors": "Rough allowances for tied endings, a field in a slab, charge in r²SCAN's bands or a semimetal's gap on the k-mesh. They aren't statistical, and leave out the method's own error."}, "search": ["the learned potential PET-MAD, with D3's dispersion, relaxed 64 placings of 2 pairs of endings, and has a work of separation of 0.87 J/m² for this one", "CuInS₂ ends, before relaxing and in one cell of its face, in S, In at 0.8 Å, S at 1.4 Å, In at 2.0 Å", "Nb₅Se₄ ends, before relaxing and in one cell of its face, in Se, Nb at 0.9 Å, Nb at 1.5 Å, Se at 2.2 Å"], "other_endings": ["in the same DFT with CuInS₂ ending in Cu, S at 0.6 Å, Cu at 1.2 Å, S at 1.7 Å, which ranks 0.10 J/m² behind: electron barrier 0.48 eV, hole barrier 0.70 eV, dipole −1.12 eV and work of separation 0.59 J/m², with a bare ionisation energy of 5.90 eV for CuInS₂ and Se–Cu nearest across (its joined cell's furthest atom, of Se, moved 2.54 Å; less sure, for a rearranged joined cell and the start of a reaction or of mixing)"], "bonding": "shortest distance across 2.49 Å (Nb–S, the film's atom first); contacts within 1.17 times their covalent radii and 0.7 Å of both atoms' shortest: Nb–S 2.9 per nm² at 2.49–2.76 Å, Se–In 1.0 per nm² at 2.70 Å, Nb–In 2.0 per nm² at 2.84–3.14 Å", "structure": {"cell_A": [[8.246, 6.194, 0.0], [-8.246, 6.194, 0.0], [0.0, 0.0, 53.76]], "symbols": "Cu S Cu S In S In S Cu S Cu S In S In S Cu S Cu S In S In S Cu S Cu S In S In S Cu S Cu S In S In S Cu S Cu S In S In S Cu S Cu S In S In S Cu S Cu S In S In S Cu S Cu S In S In S Cu S Cu S In S In S Cu S Cu S In S In S Cu S Cu S In S In S Cu S Cu S In S In S Cu S Cu S In S In S Cu S Cu S In S In S Se Nb Nb Se Nb Se Nb Nb Se Se Nb Nb Se Nb Se Nb Nb Se Se Nb Nb Se Nb Se Nb Nb Se Se Nb Nb Se Nb Se Nb Nb Se Se Nb Nb Se Nb Se Nb Nb Se Se Nb Nb Se Nb Se Nb Nb Se Se Nb Nb Se Nb Se Nb Nb Se Se Nb Nb Se Nb Se Nb Nb Se Se Nb Nb Se Nb Se Nb Nb Se", "substrate_atoms": 120, "positions_from_the_learned_potential_A": [[2.74, 6.86, 7.33], [-1.28, 8.25, 6.69], [3.06, 9.61, 7.98], [-4.26, 5.57, 8.16], [-0.1, 7.64, 8.74], [1.48, 9.43, 9.52], [0.0, 11.35, 10.1], [-1.35, 7.05, 10.84], [2.76, 8.82, 11.33], [-4.28, 4.49, 11.94], [-0.0, 6.34, 12.55], [1.37, 8.12, 13.03], [-0.0, 10.05, 13.79], [-6.71, 5.71, 14.4], [2.75, 7.56, 15.02], [-4.12, 3.29, 15.78], [-5.5, 5.07, 16.25], [1.21, 6.92, 16.86], [-0.0, 8.78, 17.48], [1.37, 10.56, 17.95], [2.75, 6.29, 18.71], [-1.21, 8.14, 19.33], [2.75, 10.0, 19.94], [-4.12, 5.73, 20.7], [-0.0, 7.51, 21.18], [1.21, 9.36, 21.79], [-0.0, 11.22, 22.41], [-1.37, 6.81, 22.88], [2.75, 8.73, 23.64], [-3.96, 4.39, 24.25], [0.0, 6.24, 24.87], [1.4, 8.14, 25.62], [-0.05, 9.9, 26.11], [-7.03, 5.54, 26.71], [2.65, 7.28, 27.38], [-1.13, 9.18, 27.93], [-5.16, 5.0, 28.27], [1.2, 6.86, 29.06], [1.91, 6.11, 31.38], [3.8, 7.84, 31.7], [-2.75, 6.86, 7.33], [1.46, 2.06, 6.69], [-2.44, 9.61, 7.98], [6.74, 5.57, 8.16], [-5.6, 7.64, 8.74], [4.22, 3.24, 9.52], [2.75, 5.15, 10.1], [-6.85, 7.05, 10.84], [-2.74, 8.82, 11.33], [-1.53, 10.68, 11.94], [-5.5, 6.34, 12.55], [-4.12, 8.12, 13.03], [2.75, 3.85, 13.79], [4.28, 5.71, 14.4], [-2.75, 7.56, 15.02], [-1.37, 9.48, 15.78], [5.5, 5.07, 16.25], [-4.28, 6.92, 16.86], [2.75, 2.58, 17.48], [4.12, 4.37, 17.95], [-2.75, 6.29, 18.71], [1.53, 1.95, 19.33], [-2.75, 10.0, 19.94], [6.87, 5.73, 20.7], [-5.5, 7.51, 21.18], [3.96, 3.17, 21.79], [2.75, 5.02, 22.41], [-6.87, 6.81, 22.88], [-2.75, 8.73, 23.64], [-1.21, 10.58, 24.25], [-5.5, 6.24, 24.87], [-4.21, 8.26, 25.53], [2.67, 3.82, 26.2], [4.05, 5.58, 26.76], [-2.54, 7.71, 27.04], [1.15, 3.18, 27.79], [5.78, 4.89, 28.47], [-4.05, 7.13, 28.58], [2.46, 2.45, 29.76], [4.2, 4.5, 30.35], [-0.01, 0.66, 7.33], [4.21, 8.25, 6.69], [0.31, 3.42, 7.98], [1.24, 5.57, 8.16], [5.39, 7.64, 8.74], [-1.27, 3.24, 9.52], [-2.75, 5.15, 10.1], [4.14, 7.05, 10.84], [0.01, 2.63, 11.33], [1.21, 4.49, 11.94], [5.5, 6.34, 12.55], [-1.37, 1.93, 13.03], [-2.75, 3.85, 13.79], [-1.21, 5.71, 14.4], [-0.0, 1.36, 15.02], [1.37, 3.29, 15.78], [0.0, 5.07, 16.25], [6.71, 6.92, 16.86], [-2.75, 2.58, 17.48], [-1.37, 4.37, 17.95], [-0.0, 0.1, 18.71], [4.28, 8.14, 19.33], [-0.0, 3.8, 19.94], [1.37, 5.73, 20.7], [5.5, 7.51, 21.18], [-1.53, 3.17, 21.79], [-2.75, 5.02, 22.41], [4.12, 6.81, 22.88], [-0.0, 2.54, 23.64], [1.53, 4.39, 24.25], [5.5, 6.24, 24.87], [-1.32, 1.91, 25.66], [-2.76, 3.66, 26.11], [-1.64, 5.61, 26.62], [0.03, 1.19, 27.49], [4.16, 9.02, 27.81], [-0.34, 5.02, 28.68], [7.25, 6.72, 29.5], [-2.82, 2.22, 29.92], [-1.67, 4.23, 30.79], [-3.49, 8.4, 47.07], [1.57, 10.22, 45.69], [-2.64, 10.15, 45.19], [-4.28, 3.65, 44.45], [-0.3, 9.87, 43.65], [3.59, 3.82, 43.38], [2.18, 9.33, 42.49], [-2.44, 9.95, 41.88], [3.49, 7.21, 41.68], [-5.49, 5.32, 40.95], [5.91, 6.75, 40.83], [-4.17, 3.2, 40.14], [5.43, 4.5, 39.45], [3.81, 6.77, 38.88], [2.2, 9.04, 38.31], [6.3, 6.2, 37.61], [4.47, 8.84, 36.94], [-3.36, 8.25, 36.75], [4.15, 6.31, 36.08], [1.8, 9.86, 35.87], [5.44, 4.22, 35.18], [-4.14, 3.52, 34.48], [-0.32, 9.94, 33.92], [3.45, 3.79, 33.41], [2.18, 9.47, 32.7], [-2.54, 9.8, 32.14], [-5.47, 5.13, 30.93], [-6.24, 6.33, 47.07], [-1.18, 8.15, 45.69], [-5.39, 8.09, 45.19], [1.22, 7.77, 44.45], [-3.05, 7.81, 43.65], [0.84, 1.76, 43.38], [-0.57, 7.26, 42.49], [-5.19, 7.88, 41.88], [0.74, 5.15, 41.68], [0.0, 9.45, 40.95], [3.16, 4.69, 40.83], [1.33, 7.33, 40.14], [2.68, 2.43, 39.45], [1.06, 4.7, 38.88], [-0.55, 6.97, 38.31], [3.55, 4.14, 37.61], [1.73, 6.77, 36.93], [-6.12, 6.14, 36.83], [1.4, 4.24, 36.1], [-0.94, 7.74, 35.82], [2.69, 2.11, 35.29], [1.38, 7.63, 34.5], [-3.01, 7.79, 33.98], [0.75, 1.81, 33.41], [-0.48, 7.4, 32.74], [-5.18, 7.49, 32.24], [-0.05, 9.49, 31.19], [-0.74, 10.46, 47.07], [-3.93, 6.09, 45.69], [0.11, 12.22, 45.19], [-1.53, 5.71, 44.45], [-5.8, 5.74, 43.65], [6.34, 5.89, 43.38], [-3.31, 5.2, 42.49], [0.31, 12.01, 41.88], [-2.01, 3.08, 41.68], [-2.75, 7.39, 40.95], [0.41, 2.62, 40.83], [-1.42, 5.26, 40.14], [-0.07, 0.37, 39.45], [-1.68, 2.64, 38.88], [-3.3, 4.91, 38.31], [0.81, 2.07, 37.61], [-1.03, 4.73, 36.91], [-0.65, 10.28, 36.73], [-1.36, 2.19, 36.1], [-3.67, 5.72, 35.86], [-0.06, 0.09, 35.27], [-1.37, 5.49, 34.38], [-5.86, 5.72, 34.09], [6.32, 5.94, 33.3], [-3.39, 5.28, 32.62], [0.49, 11.93, 32.08], [-2.69, 7.39, 31.25]], "relaxed_positions_A": [[2.74, 6.86, 7.33], [-1.28, 8.25, 6.69], [3.06, 9.61, 7.98], [-4.26, 5.57, 8.16], [-0.1, 7.64, 8.74], [1.48, 9.43, 9.52], [0.0, 11.35, 10.1], [-1.35, 7.05, 10.84], [2.76, 8.82, 11.33], [-4.28, 4.49, 11.94], [0.0, 6.34, 12.55], [1.37, 8.12, 13.03], [0.0, 10.05, 13.79], [-6.71, 5.71, 14.4], [2.75, 7.56, 15.02], [-4.12, 3.29, 15.78], [-5.5, 5.07, 16.25], [1.21, 6.92, 16.86], [0.0, 8.78, 17.48], [1.37, 10.56, 17.95], [2.75, 6.29, 18.71], [-1.21, 8.14, 19.33], [2.75, 10.0, 19.94], [-4.12, 5.73, 20.7], [0.0, 7.51, 21.18], [1.21, 9.36, 21.79], [0.0, 11.22, 22.41], [-1.37, 6.81, 22.88], [2.75, 8.73, 23.64], [-3.96, 4.39, 24.25], [0.0, 6.24, 24.87], [1.4, 8.14, 25.62], [-0.03, 9.92, 26.11], [-7.02, 5.56, 26.74], [2.64, 7.32, 27.39], [-1.1, 9.19, 27.94], [-5.13, 5.02, 28.27], [1.22, 6.86, 29.08], [1.93, 6.03, 31.37], [3.75, 7.84, 31.71], [-2.75, 6.86, 7.33], [1.46, 2.06, 6.69], [-2.44, 9.61, 7.98], [6.74, 5.57, 8.16], [-5.6, 7.64, 8.74], [4.22, 3.24, 9.52], [2.75, 5.15, 10.1], [-6.85, 7.05, 10.84], [-2.74, 8.82, 11.33], [-1.53, 10.68, 11.94], [-5.5, 6.34, 12.55], [-4.12, 8.12, 13.03], [2.75, 3.85, 13.79], [4.28, 5.71, 14.4], [-2.75, 7.56, 15.02], [-1.37, 9.48, 15.78], [5.5, 5.07, 16.25], [-4.28, 6.92, 16.86], [2.75, 2.58, 17.48], [4.12, 4.37, 17.95], [-2.75, 6.29, 18.71], [1.53, 1.95, 19.33], [-2.75, 10.0, 19.94], [6.87, 5.73, 20.7], [-5.5, 7.51, 21.18], [3.96, 3.17, 21.79], [2.75, 5.02, 22.41], [-6.87, 6.81, 22.88], [-2.75, 8.73, 23.64], [-1.21, 10.58, 24.25], [-5.5, 6.24, 24.87], [-4.2, 8.26, 25.55], [2.67, 3.83, 26.18], [4.04, 5.59, 26.77], [-2.54, 7.74, 27.05], [1.14, 3.2, 27.77], [5.78, 4.9, 28.45], [-4.03, 7.16, 28.63], [2.41, 2.46, 29.74], [4.22, 4.47, 30.38], [-0.01, 0.66, 7.33], [4.21, 8.25, 6.69], [0.31, 3.42, 7.98], [1.24, 5.57, 8.16], [5.39, 7.64, 8.74], [-1.27, 3.24, 9.52], [-2.75, 5.15, 10.1], [4.14, 7.05, 10.84], [0.01, 2.63, 11.33], [1.21, 4.49, 11.94], [5.5, 6.34, 12.55], [-1.37, 1.93, 13.03], [-2.75, 3.85, 13.79], [-1.21, 5.71, 14.4], [0.0, 1.36, 15.02], [1.37, 3.29, 15.78], [0.0, 5.07, 16.25], [6.71, 6.92, 16.86], [-2.75, 2.58, 17.48], [-1.37, 4.37, 17.95], [0.0, 0.1, 18.71], [4.28, 8.14, 19.33], [0.0, 3.8, 19.94], [1.37, 5.73, 20.7], [5.5, 7.51, 21.18], [-1.53, 3.17, 21.79], [-2.75, 5.02, 22.41], [4.12, 6.81, 22.88], [0.0, 2.54, 23.64], [1.53, 4.39, 24.25], [5.5, 6.24, 24.87], [-1.33, 1.92, 25.66], [-2.77, 3.67, 26.11], [-1.64, 5.62, 26.64], [0.01, 1.21, 27.48], [4.17, 9.04, 27.83], [-0.34, 5.04, 28.7], [7.22, 6.73, 29.47], [-2.83, 2.21, 29.94], [-1.65, 4.21, 30.8], [-3.45, 8.41, 47.14], [1.6, 10.23, 45.76], [-2.6, 10.17, 45.26], [-4.24, 3.66, 44.53], [-0.26, 9.89, 43.72], [3.63, 3.84, 43.46], [2.22, 9.34, 42.56], [-2.41, 9.96, 41.95], [3.52, 7.23, 41.75], [-5.46, 5.34, 41.02], [5.94, 6.77, 40.91], [-4.13, 3.21, 40.21], [5.46, 4.51, 39.52], [3.85, 6.78, 38.95], [2.24, 9.06, 38.38], [6.34, 6.22, 37.69], [4.51, 8.89, 36.99], [-3.33, 8.28, 36.8], [4.2, 6.31, 36.15], [1.83, 9.83, 35.91], [5.49, 4.22, 35.22], [-4.11, 3.53, 34.51], [-0.27, 9.91, 33.99], [3.51, 3.8, 33.44], [2.2, 9.54, 32.72], [-2.5, 9.8, 32.15], [-5.38, 5.15, 30.96], [-6.2, 6.35, 47.14], [-1.15, 8.17, 45.76], [-5.35, 8.11, 45.26], [1.25, 7.79, 44.53], [-3.01, 7.82, 43.72], [0.88, 1.78, 43.46], [-0.53, 7.28, 42.56], [-5.16, 7.9, 41.95], [0.77, 5.17, 41.75], [0.04, 9.47, 41.02], [3.19, 4.71, 40.91], [1.36, 7.34, 40.21], [2.71, 2.45, 39.52], [1.1, 4.72, 38.95], [-0.51, 6.99, 38.38], [3.59, 4.16, 37.69], [1.76, 6.81, 36.99], [-6.08, 6.18, 36.86], [1.44, 4.25, 36.16], [-0.89, 7.79, 35.88], [2.74, 2.14, 35.33], [1.41, 7.61, 34.52], [-2.99, 7.8, 34.03], [0.82, 1.82, 33.4], [-0.5, 7.41, 32.79], [-5.1, 7.52, 32.24], [-0.02, 9.5, 31.21], [-0.7, 10.48, 47.14], [-3.9, 6.1, 45.76], [0.14, 12.24, 45.26], [-1.5, 5.73, 44.53], [-5.76, 5.76, 43.72], [6.37, 5.91, 43.46], [-3.28, 5.21, 42.56], [0.34, 12.03, 41.95], [-1.97, 3.1, 41.75], [-2.71, 7.41, 41.02], [0.44, 2.64, 40.91], [-1.38, 5.28, 40.21], [-0.03, 0.38, 39.52], [-1.65, 2.66, 38.95], [-3.26, 4.93, 38.38], [0.84, 2.09, 37.69], [-1.0, 4.74, 36.98], [-0.61, 10.32, 36.79], [-1.31, 2.18, 36.14], [-3.63, 5.71, 35.92], [-0.01, 0.1, 35.3], [-1.34, 5.51, 34.46], [-5.8, 5.77, 34.12], [6.39, 5.91, 33.32], [-3.33, 5.34, 32.67], [0.59, 11.94, 32.12], [-2.63, 7.39, 31.24]], "largest_force_eV_per_A": 0.04}, "notes_on_the_results": {"warnings": ["The Fermi level has reached r²SCAN's own valence band, whose carriers hold it back, so the barriers are less sure. The edges are read just behind the relaxed atoms.", "The joined cell has rearranged, moving an atom of S in CuInS₂ by 3.8 Å, and another search could end elsewhere."]}, "run_times": ["structure search with the learned potential PET-MAD and D3 (201 atoms): 661 s on 16 vCPUs (AMD EPYC).", "r²SCAN+rVV10 potentials and edges of a bulk crystal in our DFT code (8 atoms): 5 s on 16 vCPUs (AMD EPYC).", "HSE06 band edges of a bulk crystal in our DFT code (8 atoms): 9 s on 16 vCPUs (AMD EPYC).", "r²SCAN+rVV10 relaxation of a slab in our DFT code, 5 runs (81 to 201 atoms): 74 to 3,116 s each on 16 vCPUs (AMD EPYC, Intel Xeon).", "r²SCAN+rVV10 single point of a slab in our DFT code, 2 runs (201 atoms): 446 to 874 s each on 60 vCPUs (AMD EPYC, Intel Xeon).", "r²SCAN+rVV10 single point of a slab in our DFT code, 3 runs (81 to 120 atoms): 82 to 276 s each on 16 vCPUs (AMD EPYC)."]}